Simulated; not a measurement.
{"formula": "BaPdGa3", "space_group": "Cmcm", "property": "plasma frequency and Fermi velocity", "method": {"name": "r²SCAN", "program": "The DFT code and BoltzTraP2 26.3.1", "known_error": "In our tests on 28 metals, its plasma frequencies missed the measured ones by 13% in the median and were mostly too high, most of all in the magnets Fe and FeSn, at 1.7 and 2.6 times the measured."}, "notes": ["BoltzTraP2 interpolated the bands from 2827 irreducible k-points. The sums over the Fermi surface are at 300 K, without spin–orbit coupling. The plasma frequency is Drude's, unscreened. All electrons are taken to have one mean free path λ, which isn't calculated. Correlations that make electrons heavier are left out."], "values": {"plasma_frequency_eV": 3.94, "rms_fermi_velocity_1e5_m_per_s": 6.1, "resistivity_times_mean_free_path_1e-16_ohm_m2": 20.9, "lowest_plasma_frequency_eV": 3.4, "highest_plasma_frequency_eV": 4.21, "resistivity_times_mean_free_path_along_best_axis_1e-16_ohm_m2": 17.7, "resistivity_times_mean_free_path_along_worst_axis_1e-16_ohm_m2": 27.5}, "structure": {"cell": {"a": 6.555, "b": 10.714, "c": 6.175}, "sites": [["Ba", "4c", 0, 0.2373, 0.25], ["Pd", "4c", 0, 0.8968, 0.25], ["Ga", "4c", 0, 0.6512, 0.25], ["Ga", "8e", 0.2722, 0, 0]], "relaxed_in": "r²SCAN", "starting_structure": "a guess, made by putting other elements into another crystal's structure, and relaxing or resizing it with learned potentials"}, "ground_state": {"method": "r²SCAN", "program": "dft", "energy_above_hull_meV_per_atom": 5, "magnetic_order": "none"}, "notes_on_the_results": {"notes": ["The plasma frequency is 4.21 eV along c, 4.16 along a and 3.40 along b, with a root mean square of 3.94. On their own k-mesh, these sums have 0.35 states per eV and atom at the Fermi level.", "The resistivity times λ is 17.7 × 10⁻¹⁶ Ω m² along c, 19.5 along a and 27.5 along b, with a harmonic mean of 20.9."]}, "run_times": {"this_property": ["r²SCAN single point with band energies, 10 runs (10 atoms, 192 k-points): from 9 s (bands at 72 k-points) to 41 s (bands at 1,414 k-points) on 16 vCPUs (AMD EPYC), summing to 3.5 min.", "BoltzTraP2, band interpolation and Boltzmann transport, 5 runs (10 atoms): from 6 s (6 bands, 72 irreducible k-points) to 45 s (6 bands, 2,827 irreducible k-points) on 4 vCPUs (Intel Xeon), summing to 74 s.", "Together these used 62 vCPU-minutes."]}}